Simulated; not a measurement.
{"series": "Adsorption of SiMe2(NMe2)2 on β-Ga₂O₃(010)", "what_changes": "how the surface is ended", "about": "These values are gathered from the members' own records, and the series may have further members that aren't given here. A pair of members is compared in the methods that have both. The methods disagree on it if two put it in opposite orders, each by more than any stated margin, and it's otherwise too close to tell if one is within that margin. Signs are counted likewise. A percentage is null where the mean size is within the margin. Agreement between methods doesn't show that they're right.", "quantities": [{"quantity": "adsorption energy, in eV", "methods_and_checks": ["Plane-wave PAW DFT, with one adsorbate in a periodic slab's cell. A learned potential proposed the poses, r²SCAN+rVV10 relaxed the best, and the other functionals took its lowest structure, which they relaxed again on metals and left as it was elsewhere, so another form may be lower in them. Each value is for the lowest structure found in which the adsorbate stays whole, counted from the clean slab and the free adsorbate, and is negative for binding. A member that reacted in every start, or in effect in its lowest structure, is missing. Reactions weren't searched for and no barrier was calculated, so a member with no remark on a lower product may be only metastable too. Members can also differ in their cell, as each one's coverage shows, and unlike surfaces in their slab's thickness and in how fully they're ended."], "members": [{"member": "bare β-Ga₂O₃(010)", "note": "0.7 per nm²; N bonded to the surface's Ga at 2.09 Å; counted from a metastable form of the clean slab; the search also met a lower product of a reaction, at -4.16 eV in r²SCAN+rVV10; its class is unchecked against measurements", "r²SCAN+rVV10": -2.73, "rev-vdW-DF2": -2.29, "RPBE-D3": -2.12, "HSE06-D3": -2.64, "ωB97M-V": -2.8}, {"member": "fluorinated β-Ga₂O₃(010), with 2.9 terminal F and 8.7 bridging F per nm²", "note": "0.7 per nm²; N bonded to the surface's Ga at 2.06 Å; counted from a metastable form of the clean slab; its class is unchecked against measurements", "r²SCAN+rVV10": -2.47, "rev-vdW-DF2": -2.06, "RPBE-D3": -1.79, "HSE06-D3": -2.22, "ωB97M-V": -2.52}, {"member": "hydroxylated β-Ga₂O₃(010), with 5.8 terminal OH and 5.8 bridging OH per nm²", "note": "0.7 per nm²; hydrogen-bonded; counted from a metastable form of the clean slab; its class is unchecked against measurements", "r²SCAN+rVV10": -1.04, "rev-vdW-DF2": -0.91, "RPBE-D3": -0.96, "HSE06-D3": -1.01, "ωB97M-V": -0.99}], "agreement": {"margin": 0.05, "all methods": {"on_each_member's_sign": {"agree": 3, "disagree": 0}, "on_each_pair's_order": {"agree": 3, "disagree": 0}}, "rev-vdW-DF2 against r²SCAN+rVV10": {"on_each_member's_sign": {"agree": 3, "disagree": 0}, "on_each_pair's_order": {"agree": 3, "disagree": 0}, "mean_difference": 0.327, "mean_absolute_difference_as_percent_of_the_mean_size": 15.7, "mean_absolute_difference_in_changes_between_members_as_percent_of_their_mean_size": 18.3}, "RPBE-D3 against r²SCAN+rVV10": {"on_each_member's_sign": {"agree": 3, "disagree": 0}, "on_each_pair's_order": {"agree": 3, "disagree": 0}, "mean_difference": 0.457, "mean_absolute_difference_as_percent_of_the_mean_size": 22.0, "mean_absolute_difference_in_changes_between_members_as_percent_of_their_mean_size": 35.5}, "HSE06-D3 against r²SCAN+rVV10": {"on_each_member's_sign": {"agree": 3, "disagree": 0}, "on_each_pair's_order": {"agree": 3, "disagree": 0}, "mean_difference": 0.123, "mean_absolute_difference_as_percent_of_the_mean_size": 5.9, "mean_absolute_difference_in_changes_between_members_as_percent_of_their_mean_size": 13.0}, "ωB97M-V against r²SCAN+rVV10": {"on_each_member's_sign": {"agree": 3, "disagree": 0}, "on_each_pair's_order": {"agree": 3, "disagree": 0}, "mean_difference": -0.0233, "mean_absolute_difference_as_percent_of_the_mean_size": 2.7, "mean_absolute_difference_in_changes_between_members_as_percent_of_their_mean_size": 7.1}}}]}